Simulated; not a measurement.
{"subject": "Diffusion of Pd along the (10-11)[1-210] symmetric tilt boundary of Ru (hcp)", "series": ["Solutes and the host's own atoms diffusing along the (10-11)[1-210] symmetric tilt boundary of Ru (hcp), in which the moving element changes", "Diffusion of Pd along grain boundaries of Ru (hcp), in which the boundary changes", "Diffusion of Pd along the (10-11)[1-210] symmetric tilt boundary of metals, in which the host changes"], "method": "Plane-wave PAW r²SCAN, at a cutoff of 450 eV, with no spin–orbit coupling, zero-point energy, tunnelling or entropy. The periodic cell has 140 sites and one defect, 8.3 Å from its images. Its size is fixed, as are the atoms at its second boundary, 14.4 Å away. The perfect crystal's cell has 96 sites, and meshes that are about as dense. A learned potential proposed the defect's forms and the hops between them, some of several atoms at once, within about 4.5 Å of the boundary. An optimiser of ours then relaxed on r²SCAN's forces the forms that might be lowest, and the forms and saddles of the lowest routes, aiming at 0.03 eV/Å, on 6 k-points and with a Gaussian smearing of 0.25 eV. Those runs had no spin. It passed by those of the host's hops that the potential, corrected by the case's DFT results, put about 0.3 eV or more under their route's top. Hops in which atoms pass from site to site in a ring round the cell were left out. Each relaxed hop was traced from end to end, in steps that move no atom by more than about 1 Å, so a short one may have no points but its ends and its top. No frequencies were calculated. Each energy is a single point on 29 k-points, with a search for lower electronic states, extrapolated from a smearing of 0.15 eV. There the program solves a few k-points and interpolates to the rest, and the search's trials take a coarser mesh. The other methods are such single points on r²SCAN's deciding structures, on 29 k-points, scaled to their own volume of Ru: PBEsol (360 eV, lengths × 0.9954) and RPBE (360 eV, lengths × 1.0116). Lengths, charges and moments are r²SCAN's. A route is a chain of hops that carries Pd on without end, at least partly along the named direction, and its migration barrier is its highest point over that defect's lowest form. A guest and its vacancy or extra atom travel together, within about half the cell's width, so routes on which they part are left out. Each activation energy counts from the lowest state in its own cell, so where the boundary binds the mover it can have a higher one than the crystal and still carry more. An activation energy adds the cost of forming that defect from the lowest state of Pd in the same cell, with the host's atoms taken from or given to the perfect crystal.", "known_errors": "In random cases without a gap, a second search, twice as hard and on another potential, changed the easiest direction's value by 0.03 eV on average (2% of the mean value), and by over 0.1 eV in 4 of 32, and the other direction's by 0.02 eV on average (1% of the mean value), and by over 0.1 eV in 3 of 32. In tests, mostly of metals' grain boundaries, a new search in a cell of about twice the area changed the easiest direction's value by 0.15 eV on average (8% of the mean value), and by over 0.1 eV in 7 of 12, and the other direction's by 0.13 eV on average (6% of the mean value), and by over 0.1 eV in 3 of 11. One ordered boundary or interface at 0 K isn't a real one, which is more disordered and has many routes.", "lab_check": "This sort missed its lab check, of activation energies in metals. Differences between guests in one metal were off by 0.41 eV, or 148% of their measured size. Differences between metals' self-diffusion were off by 0.50 eV, or 54% of their measured size. Most guests' measurements are of the triple product, which includes segregation, and were compared with the route's top over the guest in the perfect crystal. The median of three of our higher-energy boundaries stood for a polycrystal. Each was taken in its easiest direction, though a real polycrystal needs the harder ones too.", "clean_boundary": {"method": "r²SCAN", "crystal": "hcp", "disorientation_deg": 57.59, "energy_J_m2": 0.591, "excess_volume_A": 0.06, "work_of_separation_J_m2": 5.73, "roomiest_hole_radius_A": 1.89, "roomiest_hole_radius_in_the_bulk_A": 1.89, "repeat_in_coincidence_cells": 1, "found_by": "A search of 1,969 trials on interatomic potentials, ranked by the learned PET-MAD, varied the grains' slide, the boundary's number of atoms and its repeat, at the crystal's composition. r²SCAN relaxed the lowest candidates, and this is the lowest of those that ended soundly, or the simplest that ties with it."}, "in_the_perfect_crystal": [{"defect": "Pd on a site", "searched": {"PET-MAD": {"starts": 5, "forms": 1}, "r²SCAN": {"forms": 1}}, "forms": [{"form": "A", "Pd": {"neighbours_A": {"Ru": [2.67, 2.67, 2.67, 2.67, 2.67, 2.67, 2.72, 2.72, 2.72, 2.72, 2.72, 2.72]}, "next_atom_beyond_those_A": 3.78, "Voronoi_volume_A3": 13.9, "from_the_nearest_Ru_site_A": 0.0, "Bader_charge_e": -0.28}, "over_the_lowest_form_eV": {"r²SCAN": 0.0}}], "lowest_form_over_the_lowest_state_of_Pd_here_eV": {"r²SCAN": 0.0, "PBEsol": 0.0, "RPBE": 0.0}}, {"defect": "Pd in place of Ru, with one Ru vacancy", "searched": {"PET-MAD": {"starts": 40, "forms": 8, "paths": 27}, "r²SCAN": {"forms": 3, "paths": 3, "further_tops_looked_at": 1}}, "forms": [{"form": "A", "Pd": {"neighbours_A": {"Ru": [2.66, 2.66, 2.66, 2.66, 2.69, 2.69, 2.7, 2.7, 2.74, 2.74, 2.79]}, "next_atom_beyond_those_A": 3.73, "Voronoi_volume_A3": 15.0, "from_the_nearest_Ru_site_A": 0.05, "Bader_charge_e": -0.29}, "emptiest_Ru_site_before_it_was_emptied": {"neighbours_A": {"Ru": [2.64, 2.64, 2.64, 2.64, 2.64, 2.64, 2.7, 2.7, 2.7, 2.7, 2.7, 2.7]}, "next_atom_beyond_those_A": 3.78, "Voronoi_volume_A3": 13.5}, "nearest_atom_to_that_site_now_A": 2.61, "Pd_to_that_A": 2.66, "over_the_lowest_form_eV": {"r²SCAN": 0.0}}, {"form": "B", "Pd": {"neighbours_A": {"Ru": [2.64, 2.64, 2.68, 2.68, 2.68, 2.71, 2.71, 2.71, 2.72, 2.75, 2.75]}, "next_atom_beyond_those_A": 3.73, "Voronoi_volume_A3": 15.1, "from_the_nearest_Ru_site_A": 0.06, "Bader_charge_e": -0.28}, "emptiest_Ru_site_before_it_was_emptied": {"neighbours_A": {"Ru": [2.64, 2.64, 2.64, 2.64, 2.64, 2.64, 2.7, 2.7, 2.7, 2.7, 2.7, 2.7]}, "next_atom_beyond_those_A": 3.78, "Voronoi_volume_A3": 13.5}, "nearest_atom_to_that_site_now_A": 2.58, "Pd_to_that_A": 2.58, "over_the_lowest_form_eV": {"r²SCAN": 0.01}}, {"form": "C", "Pd": {"neighbours_A": {"Ru": [2.67, 2.67, 2.67, 2.67, 2.67, 2.67, 2.72, 2.72, 2.72, 2.72, 2.73, 2.73]}, "next_atom_beyond_those_A": 3.77, "Voronoi_volume_A3": 13.9, "from_the_nearest_Ru_site_A": 0.0, "Bader_charge_e": -0.28}, "emptiest_Ru_site_before_it_was_emptied": {"neighbours_A": {"Ru": [2.64, 2.64, 2.64, 2.64, 2.64, 2.64, 2.7, 2.7, 2.7, 2.7, 2.7, 2.7]}, "next_atom_beyond_those_A": 3.78, "Voronoi_volume_A3": 13.5}, "nearest_atom_to_that_site_now_A": 2.61, "Pd_to_that_A": 4.69, "over_the_lowest_form_eV": {"r²SCAN": 0.23}}], "lowest_form_over_the_lowest_state_of_Pd_here_eV": {"r²SCAN": 2.6, "PBEsol": 2.83, "RPBE": 2.43}, "main_hops": [{"hop": 1, "between_forms": ["A", "A"], "atoms_that_move_A": [["Pd", 2.61]], "Pd_at_the_top": {"neighbours_A": {"Ru": [2.42, 2.48, 2.48, 2.59, 2.83, 2.83, 2.83, 2.84]}, "next_atom_beyond_those_A": 3.47, "Voronoi_volume_A3": 17.1, "Bader_charge_e": -0.19}, "top_over_its_two_ends_eV": {"r²SCAN": [1.9, 1.9]}, "top_over_the_lowest_form_eV": {"r²SCAN": 1.9}}, {"hop": 2, "between_forms": ["A", "C"], "atoms_that_move_A": [["Ru", 2.66]], "Ru_at_the_top": {"neighbours_A": {"Ru": [2.4, 2.44, 2.44, 2.54, 2.8, 2.8, 2.83, 2.83]}, "next_atom_beyond_those_A": 3.46, "Voronoi_volume_A3": 16.8, "Bader_charge_e": 0.09}, "top_over_its_two_ends_eV": {"r²SCAN": [2.38, 2.15]}, "top_over_the_lowest_form_eV": {"r²SCAN": 2.38}}], "lowest_route_in_any_direction": {"hops_in_a_repeat": 5, "repeat_A": 2.7, "highest_hop": 2, "migration_barrier_eV": {"r²SCAN": 2.38, "PBEsol": 2.46, "RPBE": 2.19}}}, {"defect": "Pd as an interstitial, or on a site beside an interstitial Ru atom", "not_calculated": "The learned potential put this defect's forms, and any routes that it found, over 1 eV above another's."}], "at_the_boundary": [{"defect": "Pd on a site", "searched": {"PET-MAD": {"starts": 22, "forms": 6}, "r²SCAN": {"forms": 6}}, "forms": [{"form": "A", "Pd": {"height_A": 0.0, "neighbours_A": {"Ru": [2.64, 2.64, 2.64, 2.74, 2.74, 2.76, 2.76, 2.76, 2.76, 2.9, 2.9, 2.9, 2.9]}, "next_atom_beyond_those_A": 3.75, "Voronoi_volume_A3": 14.6, "from_the_nearest_Ru_site_A": 0.01, "Bader_charge_e": -0.27}, "over_the_lowest_form_eV": {"r²SCAN": 0.0}}, {"form": "B", "Pd": {"height_A": 3.98, "neighbours_A": {"Ru": [2.66, 2.66, 2.66, 2.67, 2.67, 2.68, 2.72, 2.72, 2.72, 2.72, 2.74, 2.74]}, "next_atom_beyond_those_A": 3.77, "Voronoi_volume_A3": 13.9, "from_the_nearest_Ru_site_A": 0.01, "Bader_charge_e": -0.29}, "over_the_lowest_form_eV": {"r²SCAN": 0.03}}, {"form": "C", "Pd": {"height_A": 0.0, "neighbours_A": {"Ru": [2.57, 2.57, 2.64, 2.64, 2.64, 2.64, 2.65, 2.66, 2.66, 2.7, 2.7]}, "next_atom_beyond_those_A": 3.7, "Voronoi_volume_A3": 13.5, "from_the_nearest_Ru_site_A": 0.02, "Bader_charge_e": -0.31}, "over_the_lowest_form_eV": {"r²SCAN": 0.05}}], "lowest_form_over_the_lowest_state_of_Pd_here_eV": {"r²SCAN": 0.0, "PBEsol": 0.0, "RPBE": 0.0}}, {"defect": "Pd in place of Ru, with one Ru vacancy", "searched": {"PET-MAD": {"starts": 134, "forms": 108, "paths": 300}, "r²SCAN": {"forms": 18, "paths": 13, "further_tops_looked_at": 10}}, "forms": [{"form": "A", "Pd": {"height_A": 2.09, "neighbours_A": {"Ru": [2.65, 2.67, 2.67, 2.72, 2.72, 2.77, 2.77, 2.78, 2.78, 2.8, 2.8]}, "next_atom_beyond_those_A": 3.55, "Voronoi_volume_A3": 15.8, "from_the_nearest_Ru_site_A": 0.19, "Bader_charge_e": -0.26}, "emptiest_Ru_site_before_it_was_emptied": {"height_A": 0.0, "neighbours_A": {"Ru": [2.53, 2.53, 2.61, 2.61, 2.61, 2.61, 2.62, 2.62, 2.62, 2.7, 2.7]}, "next_atom_beyond_those_A": 3.7, "Voronoi_volume_A3": 13.0}, "nearest_atom_to_that_site_now_A": 2.34, "Pd_to_that_A": 2.34, "over_the_lowest_form_eV": {"r²SCAN": 0.0}}, {"form": "B", "Pd": {"height_A": 1.84, "neighbours_A": {"Ru": [2.6, 2.65, 2.68, 2.69, 2.71, 2.72, 2.73, 2.74, 2.75, 2.75, 2.77]}, "next_atom_beyond_those_A": 3.72, "Voronoi_volume_A3": 15.1, "from_the_nearest_Ru_site_A": 0.06, "Bader_charge_e": -0.29}, "emptiest_Ru_site_before_it_was_emptied": {"height_A": 0.0, "neighbours_A": {"Ru": [2.53, 2.53, 2.61, 2.61, 2.61, 2.61, 2.62, 2.62, 2.62, 2.7, 2.7]}, "next_atom_beyond_those_A": 3.7, "Voronoi_volume_A3": 13.0}, "nearest_atom_to_that_site_now_A": 2.42, "Pd_to_that_A": 2.56, "over_the_lowest_form_eV": {"r²SCAN": 0.11}}, {"form": "C", "Pd": {"height_A": 2.26, "neighbours_A": {"Ru": [2.54, 2.64, 2.65, 2.66, 2.72, 2.72, 2.72, 2.73, 2.73, 2.74, 2.88, 2.9]}, "next_atom_beyond_those_A": 3.7, "Voronoi_volume_A3": 14.1, "from_the_nearest_Ru_site_A": 0.03, "Bader_charge_e": -0.27}, "emptiest_Ru_site_before_it_was_emptied": {"height_A": 0.0, "neighbours_A": {"Ru": [2.53, 2.53, 2.61, 2.61, 2.61, 2.61, 2.62, 2.62, 2.62, 2.7, 2.7]}, "next_atom_beyond_those_A": 3.7, "Voronoi_volume_A3": 13.0}, "nearest_atom_to_that_site_now_A": 2.4, "Pd_to_that_A": 4.59, "over_the_lowest_form_eV": {"r²SCAN": 0.3}}, {"form": "D", "Pd": {"height_A": 2.26, "neighbours_A": {"Ru": [2.54, 2.65, 2.65, 2.66, 2.71, 2.71, 2.72, 2.72, 2.73, 2.73, 2.92, 2.92]}, "next_atom_beyond_those_A": 3.68, "Voronoi_volume_A3": 14.2, "from_the_nearest_Ru_site_A": 0.02, "Bader_charge_e": -0.29}, "emptiest_Ru_site_before_it_was_emptied": {"height_A": 0.0, "neighbours_A": {"Ru": [2.53, 2.53, 2.61, 2.61, 2.61, 2.61, 2.62, 2.62, 2.62, 2.7, 2.7]}, "next_atom_beyond_those_A": 3.7, "Voronoi_volume_A3": 13.0}, "nearest_atom_to_that_site_now_A": 2.41, "Pd_to_that_A": 3.69, "over_the_lowest_form_eV": {"r²SCAN": 0.35}}, {"form": "E", "Pd": {"height_A": 2.27, "neighbours_A": {"Ru": [2.53, 2.64, 2.64, 2.67, 2.68, 2.72, 2.75, 2.78, 2.8, 2.91, 2.95]}, "next_atom_beyond_those_A": 3.55, "Voronoi_volume_A3": 15.6, "from_the_nearest_Ru_site_A": 0.08, "Bader_charge_e": -0.26}, "emptiest_Ru_site_before_it_was_emptied": {"height_A": 2.28, "neighbours_A": {"Ru": [2.53, 2.61, 2.63, 2.63, 2.68, 2.68, 2.68, 2.68, 2.7, 2.7, 2.89, 2.89]}, "next_atom_beyond_those_A": 3.7, "Voronoi_volume_A3": 13.7}, "nearest_atom_to_that_site_now_A": 2.4, "Pd_to_that_A": 2.63, "over_the_lowest_form_eV": {"r²SCAN": 0.69}}, {"form": "F", "Pd": {"height_A": 0.08, "neighbours_A": {"Ru": [2.55, 2.6, 2.61, 2.63, 2.63, 2.63, 2.66, 2.68, 2.72, 2.75]}, "next_atom_beyond_those_A": 3.61, "Voronoi_volume_A3": 14.8, "from_the_nearest_Ru_site_A": 0.13, "Bader_charge_e": -0.31}, "emptiest_Ru_site_before_it_was_emptied": {"height_A": 1.88, "neighbours_A": {"Ru": [2.61, 2.61, 2.61, 2.67, 2.68, 2.68, 2.7, 2.7, 2.72, 2.72, 2.72, 2.72]}, "next_atom_beyond_those_A": 3.76, "Voronoi_volume_A3": 13.6}, "nearest_atom_to_that_site_now_A": 2.48, "Pd_to_that_A": 2.48, "over_the_lowest_form_eV": {"r²SCAN": 0.74}}, {"form": "G", "Pd": {"height_A": 2.26, "neighbours_A": {"Ru": [2.55, 2.63, 2.65, 2.66, 2.72, 2.72, 2.73, 2.73, 2.75, 2.75, 2.9, 2.91]}, "next_atom_beyond_those_A": 3.7, "Voronoi_volume_A3": 14.3, "from_the_nearest_Ru_site_A": 0.03, "Bader_charge_e": -0.29}, "emptiest_Ru_site_before_it_was_emptied": {"height_A": 1.88, "neighbours_A": {"Ru": [2.61, 2.61, 2.61, 2.67, 2.68, 2.68, 2.7, 2.7, 2.72, 2.72, 2.72, 2.72]}, "next_atom_beyond_those_A": 3.76, "Voronoi_volume_A3": 13.6}, "nearest_atom_to_that_site_now_A": 2.5, "Pd_to_that_A": 3.74, "over_the_lowest_form_eV": {"r²SCAN": 0.9}}], "lowest_form_over_the_lowest_state_of_Pd_here_eV": {"r²SCAN": 1.66, "PBEsol": 1.84, "RPBE": 1.57}, "main_hops": [{"hop": 1, "between_forms": ["E", "E"], "atoms_that_move_A": [["Pd", 2.55]], "Pd_at_the_top": {"height_A": 2.07, "neighbours_A": {"Ru": [2.48, 2.57, 2.57, 2.62, 2.62, 2.67, 2.74, 2.79]}, "next_atom_beyond_those_A": 3.45, "Voronoi_volume_A3": 17.0, "Bader_charge_e": -0.22}, "top_over_its_two_ends_eV": {"r²SCAN": [0.8, 0.8]}, "top_over_the_lowest_form_eV": {"r²SCAN": 1.49}}, {"hop": 2, "between_forms": ["D", "E"], "atoms_that_move_A": [["Ru", 2.29]], "Ru_at_the_top": {"height_A": 0.99, "neighbours_A": {"Ru": [2.51, 2.52, 2.54, 2.54]}, "next_atom_beyond_those_A": 2.82, "Voronoi_volume_A3": 16.9, "Bader_charge_e": 0.05, "moment_muB": 0.45}, "top_over_its_two_ends_eV": {"r²SCAN": [1.71, 1.37]}, "top_over_the_lowest_form_eV": {"r²SCAN": 2.06}}, {"hop": 3, "between_forms": ["B", "F"], "atoms_that_move_A": [["Pd", 2.43]], "Pd_at_the_top": {"height_A": 0.78, "neighbours_A": {"Ru": [2.41, 2.48, 2.5, 2.55, 2.78, 2.9, 2.94, 2.94]}, "next_atom_beyond_those_A": 3.41, "Voronoi_volume_A3": 17.1, "Bader_charge_e": -0.2}, "top_over_its_two_ends_eV": {"r²SCAN": [2.1, 1.47]}, "top_over_the_lowest_form_eV": {"r²SCAN": 2.22}}, {"hop": 4, "between_forms": ["one that isn't listed", "one that isn't listed"], "atoms_that_move_A": [["Ru", 2.47]], "Ru_at_the_top": {"height_A": 0.8, "neighbours_A": {"Ru": [2.37, 2.45, 2.45, 2.52, 2.75, 2.82, 2.91, 2.92]}, "next_atom_beyond_those_A": 3.43, "Voronoi_volume_A3": 16.6, "Bader_charge_e": 0.07}, "top_over_the_lowest_form_eV": {"r²SCAN": 2.63}}, {"hop": 5, "between_forms": ["C", "G"], "atoms_that_move_A": [["Ru", 2.49]], "Ru_at_the_top": {"height_A": 0.76, "neighbours_A": {"Ru": [2.38, 2.43, 2.48, 2.51, 2.73, 2.83, 2.94, 2.95]}, "next_atom_beyond_those_A": 3.41, "Voronoi_volume_A3": 16.6, "Bader_charge_e": 0.07}, "top_over_its_two_ends_eV": {"r²SCAN": [2.37, 1.77]}, "top_over_the_lowest_form_eV": {"r²SCAN": 2.67}}], "lowest_route_along_[1-210]": {"hops_in_a_repeat": 5, "repeat_A": {"[1-210]": 2.7, "[10-1-2]": 0.0}, "highest_hop": 2, "migration_barrier_eV": {"r²SCAN": 2.06, "PBEsol": 2.1, "RPBE": 1.89}}, "lowest_route_along_[10-1-2]": {"hops_in_a_repeat": 17, "repeat_A": {"[1-210]": 1.35, "[10-1-2]": 4.86}, "highest_hop": 5, "migration_barrier_eV": {"r²SCAN": 2.67, "PBEsol": 2.75, "RPBE": 2.47}}}, {"defect": "Pd as an interstitial, or on a site beside an interstitial Ru atom", "not_calculated": "The learned potential put this defect's forms, and any routes that it found, over 1 eV above another's."}], "result": {"in the perfect crystal": {"carried_in_r²SCAN_by": "Pd in place of Ru, with one Ru vacancy", "activation_energy_eV": {"r²SCAN": 4.98, "PBEsol": 5.29, "RPBE": 4.62}}, "along [1-210]": {"carried_in_r²SCAN_by": "Pd in place of Ru, with one Ru vacancy", "activation_energy_eV": {"r²SCAN": 3.72, "PBEsol": 3.94, "RPBE": 3.46}}, "along [10-1-2]": {"carried_in_r²SCAN_by": "Pd in place of Ru, with one Ru vacancy", "activation_energy_eV": {"r²SCAN": 4.33, "PBEsol": 4.59, "RPBE": 4.04}}, "segregation_energy_eV_negative_if_bound": {"r²SCAN": -0.14, "PBEsol": -0.12, "RPBE": -0.14}, "easiest_top_over_the_lowest_state_in_the_perfect_crystal_eV": {"r²SCAN": 3.58, "PBEsol": 3.81, "RPBE": 3.32}, "easiest_direction_less_the_perfect_crystal_eV": {"r²SCAN": -1.26, "PBEsol": -1.35, "RPBE": -1.16}, "agreement": "The methods agree on the sign. In r²SCAN, PBEsol and RPBE the activation energy is lower along the boundary. They span 0.19 eV, or 14% of the largest.", "with_the_segregation_energy_counted": {"about": "That difference plus the segregation energy is the change in the activation energy of the flux of Pd, while it's dilute and in equilibrium with the perfect crystal. A strongly bound one soon fills its sites, and then gains less.", "easiest_direction_less_the_perfect_crystal_eV": {"r²SCAN": -1.4, "PBEsol": -1.47, "RPBE": -1.3}, "agreement": "The methods agree on the sign. In r²SCAN, PBEsol and RPBE that flux has a lower activation energy along the boundary. They span 0.17 eV, or 12% of the largest."}, "log10_rates": {"about": "The common logarithm of (kT/h) exp(−E/kT), per second, with that activation energy as E. The prefactor is assumed, and entropies and correlation are left out, so it may be off by a few powers of ten.", "at_100_C": {"easiest direction": {"r²SCAN": -37.4, "PBEsol": -40.3, "RPBE": -33.8, "spread": 6.5}, "perfect crystal": {"r²SCAN": -54.4, "PBEsol": -58.6, "RPBE": -49.5, "spread": 9.1}}, "at_400_C": {"easiest direction": {"r²SCAN": -14.7, "PBEsol": -16.4, "RPBE": -12.8, "spread": 3.6}, "perfect crystal": {"r²SCAN": -24.1, "PBEsol": -26.5, "RPBE": -21.4, "spread": 5.1}}}}, "structures": {"of": "Pd in place of Ru, with one Ru vacancy, at the boundary, relaxed in r²SCAN", "cell_A": [[6.7603, -4.8633, 0.0], [6.7603, 4.8633, 0.0], [0.0, 0.0, 28.8611]], "boundary_at_z_A": 14.43, "symbols": "Ru Ru Ru Ru Ru Ru Ru Ru Ru Ru Ru Ru Ru Ru Ru Ru Ru Ru Ru Ru Ru Ru Ru Ru Ru Ru Ru Ru Ru Ru Ru Ru Ru Ru Ru Ru Ru Ru Ru Ru Ru Ru Ru Ru Ru Ru Ru Ru Ru Ru Ru Ru Ru Ru Ru Ru Ru Ru Ru Ru Ru Ru Ru Ru Ru Ru Ru Ru Ru Ru Ru Ru Ru Ru Ru Ru Ru Ru Ru Ru Ru Ru Ru Ru Ru Ru Ru Ru Ru Ru Ru Ru Ru Ru Ru Ru Ru Ru Ru Ru Ru Ru Ru Ru Ru Ru Ru Ru Ru Ru Ru Ru Ru Ru Ru Ru Ru Ru Ru Ru Ru Ru Ru Ru Ru Ru Ru Ru Ru Ru Ru Ru Ru Ru Ru Ru Ru Ru Pd", "lowest_form_A": [[2.03, 2.2, 0.0], [0.68, 4.43, 0.0], [0.68, 0.77, 1.88], [0.68, 0.77, 26.98], [4.73, 2.2, 0.0], [3.38, 4.43, 0.0], [3.38, 0.77, 1.88], [3.38, 0.77, 26.98], [7.44, 2.2, 0.0], [6.08, 4.43, 0.0], [6.08, 0.77, 1.88], [6.08, 0.77, 26.98], [10.14, 2.2, 0.0], [8.79, 4.43, 0.0], [8.79, 0.77, 1.88], [8.79, 0.77, 26.98], [12.84, 2.2, 0.0], [11.49, 4.43, 0.0], [11.49, 0.77, 1.88], [11.49, 0.77, 26.98], [0.67, 3.34, 2.28], [2.03, 1.86, 3.98], [-0.68, 4.47, 4.3], [0.67, 2.98, 6.03], [2.03, 0.74, 6.37], [-0.68, 4.11, 8.08], [0.67, 1.87, 8.43], [2.02, 0.38, 10.14], [-0.67, 3.0, 10.47], [0.67, 4.11, 12.56], [-0.63, 2.67, 14.49], [0.67, 4.08, 16.3], [0.67, 1.5, 16.6], [-0.67, 2.98, 18.38], [2.02, 0.38, 18.72], [0.67, 1.86, 20.43], [-0.68, 4.11, 20.78], [2.03, 0.74, 22.49], [0.68, 2.98, 22.83], [-0.68, 4.47, 24.56], [2.03, 1.85, 24.88], [0.67, 3.34, 26.58], [3.38, 3.35, 2.28], [4.73, 1.85, 3.98], [2.03, 4.47, 4.3], [3.38, 2.98, 6.03], [4.73, 0.74, 6.38], [2.03, 4.11, 8.08], [3.38, 1.87, 8.43], [4.73, 0.38, 10.15], [2.02, 3.0, 10.47], [3.38, 1.48, 12.16], [3.37, 4.07, 12.55], [1.97, 2.67, 14.49], [3.35, 0.43, 14.42], [3.38, 4.09, 16.32], [3.37, 1.5, 16.7], [2.01, 2.98, 18.38], [4.73, 0.38, 18.71], [3.38, 1.87, 20.43], [2.03, 4.11, 20.78], [4.73, 0.74, 22.48], [3.38, 2.98, 22.83], [2.03, 4.47, 24.56], [4.73, 1.85, 24.88], [3.38, 3.34, 26.58], [6.08, 3.34, 2.28], [7.44, 1.86, 3.98], [4.73, 4.47, 4.3], [6.08, 2.99, 6.02], [7.43, 0.74, 6.38], [4.74, 4.12, 8.1], [6.08, 1.86, 8.43], [7.43, 0.37, 10.14], [4.75, 3.0, 10.5], [6.08, 1.5, 12.16], [6.08, 4.04, 12.57], [4.74, 2.68, 14.44], [6.05, 0.42, 14.43], [6.09, 4.1, 16.3], [6.08, 1.51, 16.7], [4.74, 3.01, 18.37], [7.43, 0.38, 18.72], [6.08, 1.87, 20.44], [4.73, 4.11, 20.77], [7.43, 0.74, 22.48], [6.08, 2.98, 22.84], [4.73, 4.47, 24.56], [7.44, 1.86, 24.88], [6.08, 3.34, 26.58], [8.79, 3.34, 2.28], [10.14, 1.85, 3.98], [7.44, 4.47, 4.3], [8.79, 2.99, 6.02], [10.14, 0.74, 6.38], [7.44, 4.11, 8.07], [8.78, 1.86, 8.43], [10.14, 0.38, 10.15], [7.43, 2.99, 10.47], [8.79, 1.5, 12.17], [8.78, 4.04, 12.57], [7.43, 2.65, 14.43], [8.81, 0.42, 14.43], [8.77, 4.1, 16.3], [8.78, 1.51, 16.7], [7.43, 3.0, 18.39], [10.13, 0.38, 18.71], [8.78, 1.87, 20.44], [7.43, 4.11, 20.79], [10.14, 0.74, 22.48], [8.79, 2.98, 22.84], [7.44, 4.47, 24.56], [10.14, 1.85, 24.88], [8.79, 3.34, 26.58], [11.49, 3.35, 2.28], [12.84, 1.86, 3.98], [10.14, 4.47, 4.3], [11.49, 2.98, 6.03], [12.84, 0.74, 6.37], [10.13, 4.12, 8.1], [11.49, 1.87, 8.43], [12.84, 0.38, 10.14], [10.12, 3.0, 10.5], [11.48, 1.48, 12.16], [11.5, 4.07, 12.55], [10.12, 2.68, 14.44], [11.51, 0.43, 14.42], [11.49, 4.09, 16.32], [11.5, 1.5, 16.7], [10.12, 3.01, 18.37], [12.85, 0.38, 18.72], [11.49, 1.87, 20.43], [10.14, 4.11, 20.77], [12.84, 0.74, 22.49], [11.49, 2.98, 22.83], [10.14, 4.47, 24.56], [12.84, 1.85, 24.88], [11.49, 3.34, 26.58], [0.68, 1.47, 12.34]], "top_of_the_easiest_route_A": [[2.03, 2.2, 0.0], [0.68, 4.43, 0.0], [0.68, 0.77, 1.88], [0.68, 0.77, 26.98], [4.73, 2.2, 0.0], [3.38, 4.43, 0.0], [3.38, 0.77, 1.88], [3.38, 0.77, 26.98], [7.44, 2.2, 0.0], [6.08, 4.43, 0.0], [6.08, 0.77, 1.88], [6.08, 0.77, 26.98], [10.14, 2.2, 0.0], [8.79, 4.43, 0.0], [8.79, 0.77, 1.88], [8.79, 0.77, 26.98], [12.84, 2.2, 0.0], [11.49, 4.43, 0.0], [11.49, 0.77, 1.88], [11.49, 0.77, 26.98], [0.67, 3.34, 2.28], [2.03, 1.85, 3.98], [-0.68, 4.46, 4.3], [0.67, 2.97, 6.02], [2.02, 0.73, 6.36], [-0.7, 4.1, 8.1], [0.67, 1.85, 8.42], [2.05, 0.34, 10.11], [-0.69, 2.98, 10.46], [0.67, 4.12, 12.55], [-0.67, 2.7, 14.51], [0.75, 0.42, 14.43], [0.65, 4.15, 16.34], [0.68, 1.54, 16.7], [-0.7, 3.04, 18.38], [2.04, 0.41, 18.72], [0.68, 1.89, 20.44], [-0.68, 4.13, 20.78], [2.02, 0.76, 22.49], [0.68, 3.0, 22.84], [-0.68, 4.48, 24.56], [2.03, 1.86, 24.88], [0.67, 3.35, 26.58], [3.38, 3.34, 2.28], [4.73, 1.85, 3.98], [2.03, 4.46, 4.3], [3.38, 2.96, 6.02], [4.73, 0.73, 6.36], [2.02, 4.09, 8.07], [3.38, 1.85, 8.42], [4.72, 0.35, 10.13], [2.06, 3.0, 10.42], [3.42, 1.0, 13.44], [3.36, 3.88, 12.59], [1.99, 2.78, 14.56], [3.38, 4.13, 16.32], [3.38, 1.51, 16.57], [2.04, 3.0, 18.38], [4.72, 0.4, 18.72], [3.38, 1.89, 20.43], [2.02, 4.13, 20.78], [4.73, 0.76, 22.49], [3.38, 3.0, 22.84], [2.03, 4.48, 24.56], [4.73, 1.86, 24.88], [3.38, 3.35, 26.58], [6.08, 3.34, 2.28], [7.44, 1.85, 3.98], [4.73, 4.46, 4.3], [6.08, 2.97, 6.02], [7.43, 0.72, 6.37], [4.74, 4.1, 8.09], [6.08, 1.85, 8.42], [7.43, 0.35, 10.14], [4.69, 2.96, 10.48], [6.01, 1.47, 12.16], [6.09, 4.03, 12.57], [4.77, 2.8, 14.54], [6.0, 0.43, 14.41], [6.1, 4.16, 16.34], [6.07, 1.54, 16.7], [4.72, 3.0, 18.38], [7.44, 0.41, 18.72], [6.08, 1.89, 20.44], [4.73, 4.13, 20.78], [7.44, 0.76, 22.49], [6.08, 3.0, 22.84], [4.73, 4.48, 24.56], [7.44, 1.86, 24.88], [6.08, 3.35, 26.58], [8.79, 3.34, 2.28], [10.14, 1.85, 3.98], [7.44, 4.46, 4.3], [8.79, 2.97, 6.02], [10.14, 0.72, 6.38], [7.45, 4.09, 8.1], [8.79, 1.84, 8.42], [10.14, 0.33, 10.16], [7.44, 2.97, 10.48], [8.8, 1.45, 12.14], [8.75, 3.96, 12.55], [7.42, 2.67, 14.46], [8.78, 0.46, 14.42], [8.78, 4.12, 16.32], [8.79, 1.54, 16.71], [7.45, 3.04, 18.38], [10.14, 0.4, 18.73], [8.79, 1.89, 20.45], [7.44, 4.13, 20.78], [10.14, 0.76, 22.49], [8.79, 3.0, 22.84], [7.44, 4.48, 24.56], [10.14, 1.86, 24.88], [8.79, 3.35, 26.58], [11.49, 3.34, 2.28], [12.84, 1.84, 3.98], [10.14, 4.46, 4.3], [11.5, 2.97, 6.02], [12.85, 0.72, 6.37], [10.13, 4.09, 8.07], [11.48, 1.84, 8.42], [12.82, 0.34, 10.12], [10.14, 2.98, 10.46], [11.48, 1.44, 12.12], [11.54, 3.95, 12.54], [10.14, 2.72, 14.42], [11.5, 0.46, 14.41], [11.48, 4.12, 16.32], [11.49, 1.54, 16.7], [10.14, 3.02, 18.41], [12.84, 0.41, 18.73], [11.49, 1.89, 20.45], [10.14, 4.14, 20.79], [12.84, 0.76, 22.49], [11.49, 3.0, 22.84], [10.14, 4.49, 24.56], [12.84, 1.86, 24.88], [11.49, 3.35, 26.58], [0.77, 1.5, 12.16]]}, "run_times": ["search for forms and paths on the learned potential PET-MAD, 16 runs (95 to 140 atoms): 2 to 2,380 s each on 8 vCPUs (AMD EPYC, Intel Xeon).", "search for forms and paths on the learned potential PET-MAD, 2 runs (139 to 141 atoms): 845 to 4,923 s each on 16 vCPUs (AMD EPYC).", "force constants on the learned potential PET-MAD, from which DFT's optimiser starts, 13 runs (139 to 140 atoms): 42 to 117 s each on 8 vCPUs (AMD EPYC, Intel Xeon).", "r²SCAN relaxations of forms, paths and saddles in the DFT code, 15 runs (139 to 140 atoms): 13 to 99 s each on one H100.", "r²SCAN single point, with a search for lower electronic states, in the DFT code, 15 runs (139 to 140 atoms): 45 to 72 s each on one H100.", "PBEsol stresses of the perfect crystal, for its lattice, in the DFT code (2 atoms): 13 s on 16 vCPUs (AMD EPYC).", "PBEsol single point, with a search for lower electronic states, in the DFT code, 6 runs (139 to 140 atoms): 22 to 33 s each on one H100.", "RPBE stresses of the perfect crystal, for its lattice, in the DFT code (2 atoms): 13 s on 16 vCPUs (AMD EPYC).", "RPBE single point, with a search for lower electronic states, in the DFT code, 6 runs (139 to 140 atoms): 23 to 29 s each on one H100.", "r²SCAN single point, with a search for lower electronic states, in the DFT code (140 atoms): 725 s on 16 vCPUs (AMD EPYC).", "PBEsol single point, with a search for lower electronic states, in the DFT code (140 atoms): 348 s on 16 vCPUs (AMD EPYC).", "RPBE single point, with a search for lower electronic states, in the DFT code (140 atoms): 343 s on 16 vCPUs (AMD EPYC).", "r²SCAN relaxations of forms, paths and saddles in the DFT code, 7 runs (95 to 96 atoms): 235 to 578 s each on 8 vCPUs (AMD EPYC 9755).", "r²SCAN single point, with a search for lower electronic states, in the DFT code, 7 runs (95 to 96 atoms): 676 to 1,147 s each on 8 vCPUs (AMD EPYC, AMD EPYC 9755).", "PBEsol single point, with a search for lower electronic states, in the DFT code, 5 runs (95 to 96 atoms): 238 to 550 s each on 8 vCPUs (AMD EPYC, AMD EPYC 9755).", "RPBE single point, with a search for lower electronic states, in the DFT code, 5 runs (95 to 96 atoms): 251 to 558 s each on 8 vCPUs (AMD EPYC, AMD EPYC 9755)."]}